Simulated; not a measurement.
{"series": "Adsorption of the compounds SiX4 on fluorinated monoclinic HfO₂(-111), with 18.3 F per nm²", "what_changes": "the ligands", "about": "These values are gathered from the members' own records, and the series may have further members that aren't given here. A pair of members is compared in the methods that have both. The methods disagree on it if two put it in opposite orders, each by more than any stated margin, and it's otherwise too close to tell if one is within that margin. Signs are counted likewise. A percentage is null where the mean size is within the margin. Agreement between methods doesn't show that they're right.", "quantities": [{"quantity": "adsorption energy, in eV", "methods_and_checks": ["Plane-wave PAW DFT, with one adsorbate in a periodic slab's cell. A learned potential proposed the poses, r²SCAN+rVV10 relaxed the best, and the other functionals took its lowest structure, which they relaxed again on metals and left as it was elsewhere, so another form may be lower in them. Each value is for the lowest structure found in which the adsorbate stays whole, counted from the clean slab and the free adsorbate, and is negative for binding. A member that reacted in every start, or in effect in its lowest structure, is missing. Reactions weren't searched for and no barrier was calculated, so a member with no remark on a lower product may be only metastable too. Members can also differ in their cell, as each one's coverage shows, and unlike surfaces in their slab's thickness and in how fully they're ended."], "members": [{"member": "SiH4", "note": "0.8 per nm²; H partly bonded to the surface's Hf at 2.41 Å; counted from a metastable form of the clean slab; its class is unchecked against measurements", "r²SCAN+rVV10": -0.31, "rev-vdW-DF2": -0.22, "RPBE-D3": -0.15, "HSE06-D3": -0.37, "ωB97M-V": -0.34}, {"member": "SiF4", "note": "0.8 per nm²; F bonded to the surface's Hf at 2.64 Å; counted from a metastable form of the clean slab; its class is unchecked against measurements", "r²SCAN+rVV10": -0.47, "rev-vdW-DF2": -0.25, "RPBE-D3": -0.12, "HSE06-D3": -0.41, "ωB97M-V": -0.46}, {"member": "SiCl4", "note": "0.8 per nm²; no bond to the surface; counted from a metastable form of the clean slab; its class is unchecked against measurements", "r²SCAN+rVV10": -0.46, "rev-vdW-DF2": -0.35, "RPBE-D3": -0.37, "HSE06-D3": -0.58, "ωB97M-V": -0.5}, {"member": "SiBr4", "note": "0.8 per nm²; no bond to the surface; counted from a metastable form of the clean slab; its class is unchecked against measurements", "r²SCAN+rVV10": -0.52, "rev-vdW-DF2": -0.39, "RPBE-D3": -0.44, "HSE06-D3": -0.71, "ωB97M-V": -0.57}, {"member": "SiI4", "note": "0.8 per nm²; no bond to the surface; counted from a metastable form of the clean slab; its class is unchecked against measurements", "r²SCAN+rVV10": -0.6, "rev-vdW-DF2": -0.46, "RPBE-D3": -0.52, "HSE06-D3": -0.9, "ωB97M-V": -0.68}, {"member": "SiMe4", "note": "0.8 per nm²; H partly bonded to the surface's Hf at 2.69 Å, with 1 Hf–F bond of the slab opened; counted from a metastable form of the clean slab; its class is unchecked against measurements", "r²SCAN+rVV10": -0.43, "rev-vdW-DF2": -0.31, "RPBE-D3": -0.37, "HSE06-D3": -0.55, "ωB97M-V": -0.44}, {"member": "Si(OEt)4", "note": "0.8 per nm²; O bonded to the surface's Hf at 2.26 Å, with 2 Hf–O and 5 Hf–F bonds of the slab opened; counted from a metastable form of the clean slab; its class is unchecked against measurements", "r²SCAN+rVV10": -1.85, "rev-vdW-DF2": -1.93, "RPBE-D3": -2.43, "HSE06-D3": -2.15, "ωB97M-V": -1.83}], "agreement": {"margin": 0.05, "all methods": {"on_each_member's_sign": {"agree": 7, "disagree": 0}, "on_each_pair's_order": {"agree": 15, "disagree": 0, "too_close_to_tell": 6}}, "rev-vdW-DF2 against r²SCAN+rVV10": {"on_each_member's_sign": {"agree": 7, "disagree": 0}, "on_each_pair's_order": {"agree": 15, "disagree": 0, "too_close_to_tell": 6}, "mean_difference": 0.104, "mean_absolute_difference_as_percent_of_the_mean_size": 19.2, "mean_absolute_difference_in_changes_between_members_as_percent_of_their_mean_size": 20.3}, "RPBE-D3 against r²SCAN+rVV10": {"on_each_member's_sign": {"agree": 7, "disagree": 0}, "on_each_pair's_order": {"agree": 16, "disagree": 0, "too_close_to_tell": 5}, "mean_difference": 0.0343, "mean_absolute_difference_as_percent_of_the_mean_size": 30.2, "mean_absolute_difference_in_changes_between_members_as_percent_of_their_mean_size": 59.8}, "HSE06-D3 against r²SCAN+rVV10": {"on_each_member's_sign": {"agree": 7, "disagree": 0}, "on_each_pair's_order": {"agree": 16, "disagree": 0, "too_close_to_tell": 5}, "mean_difference": -0.147, "mean_absolute_difference_as_percent_of_the_mean_size": 24.8, "mean_absolute_difference_in_changes_between_members_as_percent_of_their_mean_size": 32.5}, "ωB97M-V against r²SCAN+rVV10": {"on_each_member's_sign": {"agree": 7, "disagree": 0}, "on_each_pair's_order": {"agree": 17, "disagree": 0, "too_close_to_tell": 4}, "mean_difference": -0.0257, "mean_absolute_difference_as_percent_of_the_mean_size": 5.2, "mean_absolute_difference_in_changes_between_members_as_percent_of_their_mean_size": 9.0}}}]}